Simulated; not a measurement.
{"formula": "Pd7Te4", "space_group": "P2_12_12", "property": "Bader charges", "method": {"name": "r²SCAN, with Bader's analysis of the density", "program": "our DFT code", "known_error": "In our tests on over 100 crystals, our DFT code's and VASP's mean charges of an element differed by 0.01 e in the median, and by about 0.3 e at most, in perchlorates, where our DFT code's match a calculation with all the electrons."}, "notes": ["Sites are numbered by element in the order of the structure's list, and are given only where an element's atoms differ by 0.05 e or more.", "A Bader charge is not an oxidation state: in a salt it's usually smaller, and in an alloy it also counts how the atoms share the space.", "Our own script averages the atoms' charges, and gives any maximum of the density on a bond between two like atoms of a non-metal or metalloid to those atoms.", "Electrons between the atoms, as in an electride, count as an atom's unless the density has a maximum there.", "The values leave out spin–orbit coupling."], "structure": {"cell": {"a": 7.058, "b": 10.518, "c": 5.885}, "sites": [["Pd", "2a", 0, 0, 0.1772], ["Pd", "4c", 0.0845, 0.2301, 0.4848], ["Pd", "4c", 0.135, 0.6311, 0.8316], ["Pd", "4c", 0.1824, 0.4207, 0.1418], ["Te", "2a", 0, 0, 0.6633], ["Te", "2b", 0, 0.5, 0.5004], ["Te", "4c", 0.1825, 0.7768, 0.1776]], "relaxed_in": "r²SCAN", "starting_structure": "a guess, made by putting other elements into another crystal's structure, and relaxing or resizing it with learned potentials"}, "values": {"mean_charges_e": {"Pd": -0.12, "Te": 0.21}, "charges_of_unlike_sites_e": {"Te1": 0.28, "Te2": 0.18, "Te3": 0.19}, "mean_basin_volumes_Å3": {"Pd": 18.1, "Te": 23.0}}, "ground_state": {"method": "r²SCAN", "program": "our DFT code", "energy_above_hull_meV_per_atom": 77, "magnetic_order": "none"}, "run_times": {"this_property": ["Our DFT code, r²SCAN single point with Bader charges (22 atoms, 224 k-points): 37 s on 16 vCPUs (AMD EPYC)."]}}